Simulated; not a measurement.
{"material": "Cmc2₁ Gd₃GaO₆(110) on F-43m CdSe(110)", "family": "junctions of semiconductors and insulators", "design": {"substrate": "CdSe F-43m", "film": "Gd3GaO6", "fit": 1}, "method": "One abrupt interface between two stoichiometric slabs in vacuum, at 0 K, with the film strained to the substrate. Indices are on the axes of each space group's standard setting. Each crystal was relaxed beforehand in r²SCAN+rVV10 in VASP. The learned potential PET-MAD ranked its faces and endings, and with D3 chose the arrangement, and but for magnetic metals and some other magnets set the film's thinning and inner displacements and each slab's far face, which DFT holds as they are. r²SCAN+rVV10 in our DFT code (PAW, 480 eV, dipole correction) relaxed up to 6 Å on each side of the interface, and the same atoms of each slab alone, for up to three pairs of endings. The values are those of the pair with the highest work of separation less the cost of its two cuts, which is the potential's less what the bare slabs gain in DFT. Band edges are those of the unstrained bulk crystals in HSE06, plus any spin–orbit shift from r²SCAN in VASP, lined up by the atoms' potentials in each slab's middle, and followed to the interface along any field there.", "check_against_measurements": {"summary": "The valence offsets were compared with published measurements on 103 pairs, whatever face was measured, and the conduction offsets on 40, many of them derived from measured gaps. They were 0.91 and 0.93 eV off (root mean square). Half of the valence offsets were within 0.38 eV, but 19 missed by over 1 eV, and the worst by 3.9 eV. Sorted afterwards, those with a face that is said to be made neutral by a partly filled plane, or with a warning of a field, did no better than predicting no change, and those with a gap of over 6 eV were about 1.2 eV off. The work and the dipole are unchecked. About a fifth of the library was added after this comparison: most of its magnets, ordered alloys and semimetals, every crystal of over 24 atoms, and those with Pr, Nd or a noble gas.", "properties": {"valence offset": {"bar": "missed, with a mean error in a change of 0.92 eV, against a bar of 0.35 and 1.76 for predicting no change", "least_change_taken_as_resolved": "0.95 eV"}, "conduction offset": {"bar": "missed, with a mean error in a change of 0.70 eV, against a bar of 0.35 and 1.42 for predicting no change", "least_change_taken_as_resolved": "0.95 eV"}}}, "known_limit": "Where our DFT code holds a lanthanide's 4f shell in the core, it uses pslibrary's PAW files with an added f projector. That projector was set by agreement with VASP, so a repeat in VASP isn't wholly independent. Our DFT code often warns that a k-mesh, which is shifted off Γ, lacks the crystal's symmetry. For 107 bulk crystals with that warning, the HSE06 gaps were within 0.1 eV of VASP's. Its effect on the slabs is untested.", "warnings": ["The 4f electrons of Gd are held in the core, as for a trivalent atom, by pslibrary's PAW files with an added f projector that was set by agreement with VASP.", "Nothing tests how far the two crystals would react in time, or whether this interface could be grown. Other faces, endings or oxygen contents can give very different values."], "caution": "Some of these results are doubtful; see the notes after them.", "substrate": {"formula": "CdSe", "space_group": "F-43m", "lattice_lengths_A": [6.111, 6.111, 6.111], "face": "(110)", "cells_in_the_ending": 1, "outer_planes_before_relaxing": "CdSe, CdSe at 2.2 Å", "on_the_relaxed_bare_face": "each element's outermost atom lies at a depth of 0.0 Å for Se and 0.7 Å for Cd", "hse06_gap_eV": 1.39, "r2scan_rvv10_gap_without_spin_orbit_coupling_eV": 1.01, "spin_orbit_coupling_included": true, "bare_ionisation_energy_eV": 6.19, "bare_electron_affinity_eV": 4.79}, "film": {"formula": "Gd3GaO6", "space_group": "Cmc2_1", "lattice_lengths_A": [8.907, 11.164, 5.448], "face": "(110)", "cells_in_the_ending": 1, "outer_planes_before_relaxing": "O, GdO at 0.4 Å, GaO at 1.2 Å, GdO at 1.9 Å", "on_the_relaxed_bare_face": "each element's outermost atom lies at a depth of 0.0 Å for O, 0.2 Å for Gd and 0.7 Å for Ga", "note": "The lattice lengths are the unstrained crystal's, and the bare levels the strained film's.", "hse06_gap_eV": 5.33, "r2scan_rvv10_gap_without_spin_orbit_coupling_eV": 4.24, "spin_orbit_coupling_included": true, "bare_ionisation_energy_eV": 6.09, "bare_electron_affinity_eV": 0.76}, "fit": "2 cells of Gd₃GaO₆(110) on 3 of CdSe(110), with [1-10] along [1-1-2], in 79.2 Å² and 186 atoms; the film is strained by +4.8% and −2.9% in the plane and −1.0% along its normal", "values": {"valence_offset_eV": -1.15, "conduction_offset_eV": 2.79, "work_of_separation_J_per_m2": 0.63, "shortest_distance_across_A": 2.24, "interface_dipole_eV": -1.24, "alignment": "straddling (type I), with the lower conduction edge in CdSe and the higher valence edge in CdSe"}, "standard_errors": {}, "definitions": {"valence_offset_eV": "The film's valence edge less the substrate's.", "conduction_offset_eV": "The film's conduction edge less the substrate's.", "work_of_separation_J_per_m2": "The energy to part the interface into two relaxed slabs, with the film still strained.", "shortest_distance_across_A": "The shortest distance between an atom of the substrate and one of the film.", "interface_dipole_eV": "How far joining raises the film's levels against the substrate's, from where a common vacuum level puts them."}, "search": ["the learned potential PET-MAD, with D3's dispersion, relaxed 32 placings, and has a work of separation of 0.67 J/m² for this one", "CdSe ends, before relaxing and in one cell of its face, in CdSe, CdSe at 2.2 Å", "Gd₃GaO₆ ends, before relaxing and in one cell of its face, in O, GdO at 0.4 Å, GaO at 1.2 Å, GdO at 1.9 Å", "the potential has no spin, and was given Y in place of Gd"], "other_endings": [], "bonding": "shortest distance across 2.24 Å (O–Cd, the film's atom first); contacts within 1.17 times their covalent radii and 0.7 Å of both atoms' shortest: O–Cd 3.8 per nm² at 2.24–2.42 Å, Gd–Se 5.0 per nm² at 2.89–3.51 Å, Ga–Cd 1.3 per nm² at 2.90 Å", "structure": {"cell_A": [[4.321, 6.111, 0.0], [-8.642, 6.111, 0.0], [0.0, 0.0, 57.6]], "symbols": "Cd Se Cd Se Cd Se Cd Se Cd Se Cd Se Cd Se Cd Se Cd Se Cd Se Cd Se Cd Se Cd Se Cd Se Cd Se Cd Se Cd Se Cd Se Cd Se Cd Se Cd Se Cd Se Cd Se Cd Se Cd Se Cd Se Cd Se Cd Se Cd Se Cd Se Cd Se Cd Se Cd Se O Gd O Ga O Gd O O Gd O O Gd O O Gd O Ga O Gd O O Gd O Ga O Gd O O Gd O O Gd O O Gd O Ga O Gd O O Gd O Ga O Gd O O Gd O O Gd O O Gd O Ga O Gd O O Gd O Ga O Gd O O Gd O O Gd O O Gd O Ga O Gd O O Gd O Ga O Gd O O Gd O O Gd O O Gd O Ga O Gd O O Gd O Ga O Gd O O Gd O O Gd O O Gd O Ga O Gd O", "substrate_atoms": 66, "positions_from_the_learned_potential_A": [[-4.32, 6.59, 7.95], [-2.15, 7.8, 7.22], [-2.16, 9.18, 9.44], [-4.32, 10.71, 9.61], [-4.32, 6.15, 11.77], [-2.16, 7.68, 11.68], [-2.16, 9.17, 13.87], [-4.32, 10.69, 13.87], [-4.32, 6.11, 16.03], [-2.16, 7.64, 16.03], [-2.16, 9.17, 18.19], [-4.32, 10.69, 18.19], [-4.32, 6.11, 20.35], [-2.16, 7.64, 20.35], [-2.16, 9.17, 22.51], [-4.32, 10.69, 22.51], [-4.26, 6.04, 24.73], [-2.18, 7.66, 24.63], [-2.17, 9.34, 26.69], [-4.29, 10.93, 26.92], [-4.59, 6.05, 29.3], [-2.29, 7.41, 28.43], [0.0, 0.48, 7.95], [-6.48, 7.8, 7.22], [2.17, 3.07, 9.44], [0.0, 4.6, 9.61], [0.01, 0.04, 11.77], [-6.48, 7.68, 11.68], [2.16, 3.06, 13.87], [-0.0, 4.58, 13.87], [0.0, 0.0, 16.03], [-6.48, 7.64, 16.03], [2.16, 3.06, 18.19], [-0.0, 4.58, 18.19], [-0.0, 0.0, 20.35], [-6.48, 7.64, 20.35], [2.16, 3.06, 22.51], [-0.0, 4.58, 22.51], [-0.03, 0.07, 24.64], [-6.41, 7.59, 24.62], [-6.26, 9.15, 26.7], [-0.01, 4.26, 26.6], [0.18, 0.59, 28.79], [-6.24, 8.05, 29.04], [0.0, 6.59, 7.95], [-2.15, 1.69, 7.22], [-2.16, 3.07, 9.44], [-4.32, 4.6, 9.61], [0.01, 6.15, 11.77], [-2.16, 1.57, 11.68], [-2.16, 3.06, 13.87], [-4.32, 4.58, 13.87], [0.0, 6.11, 16.03], [2.16, 7.64, 16.03], [-2.16, 3.06, 18.19], [-4.32, 4.58, 18.19], [0.0, 6.11, 20.35], [-2.16, 1.53, 20.35], [-2.16, 3.06, 22.51], [-4.32, 4.58, 22.51], [-0.05, 6.1, 24.64], [2.09, 7.65, 24.75], [-2.32, 2.97, 27.02], [-4.34, 4.64, 26.99], [-0.03, 6.25, 28.17], [1.91, 7.53, 29.3], [-0.4, 6.24, 50.38], [1.31, 7.64, 50.15], [-2.4, 3.61, 50.14], [-0.86, 4.55, 49.71], [-3.78, 6.48, 49.37], [-1.8, 7.36, 48.8], [-1.62, 9.78, 48.9], [0.33, 8.1, 48.36], [-3.71, 4.35, 48.3], [-1.55, 5.26, 48.04], [-2.85, 7.99, 46.97], [-2.61, 10.43, 46.79], [-4.8, 5.25, 46.55], [-2.81, 3.45, 46.34], [-0.72, 4.38, 46.16], [-0.32, 6.69, 45.56], [-1.88, 7.61, 45.45], [-1.71, 9.39, 44.86], [-3.97, 4.28, 44.72], [-3.29, 7.02, 44.35], [-1.68, 4.7, 43.87], [0.65, 6.26, 43.51], [-3.4, 2.43, 43.36], [-1.78, 3.18, 42.77], [-4.72, 5.03, 42.64], [-2.68, 6.18, 42.07], [-2.49, 8.5, 41.83], [-0.55, 6.69, 41.68], [-0.35, 9.05, 41.39], [-2.38, 3.96, 41.2], [-3.78, 6.58, 40.13], [-3.59, 9.07, 39.94], [-1.43, 10.04, 39.64], [0.55, 8.21, 39.5], [-1.64, 3.03, 39.26], [-1.26, 5.33, 38.69], [-2.84, 6.26, 38.55], [-2.67, 8.03, 37.97], [-0.61, 9.04, 37.82], [-4.25, 5.67, 37.45], [-2.64, 3.35, 36.98], [-0.31, 4.9, 36.61], [-0.04, 7.18, 36.47], [1.59, 7.92, 35.94], [-1.34, 9.81, 35.8], [-3.61, 4.86, 35.23], [-3.41, 7.17, 35.02], [-1.5, 5.38, 34.79], [-1.31, 7.72, 34.53], [-3.4, 2.58, 34.39], [-4.77, 5.3, 33.41], [-4.51, 7.73, 33.11], [-2.39, 8.86, 32.92], [-0.4, 6.99, 32.46], [1.78, 7.9, 32.58], [-2.3, 3.94, 32.05], [-3.81, 4.9, 31.86], [-3.44, 6.66, 31.29], [-1.63, 8.06, 31.12], [-5.24, 4.22, 30.84], [-4.72, 9.29, 50.38], [-3.01, 10.69, 50.15], [-6.72, 6.67, 50.14], [-5.18, 7.6, 49.71], [0.54, 3.43, 49.37], [2.52, 4.3, 48.8], [2.7, 6.72, 48.9], [-3.99, 11.16, 48.36], [0.61, 1.3, 48.3], [-5.87, 8.31, 48.04], [1.47, 4.93, 46.97], [1.71, 7.37, 46.79], [-0.48, 2.2, 46.55], [-7.13, 6.51, 46.34], [-5.04, 7.43, 46.16], [-4.64, 9.74, 45.56], [2.44, 4.56, 45.45], [2.61, 6.34, 44.86], [0.35, 1.23, 44.72], [1.03, 3.97, 44.35], [-6.0, 7.76, 43.87], [-3.68, 9.31, 43.51], [-7.72, 5.49, 43.36], [-6.1, 6.23, 42.77], [-0.4, 1.97, 42.64], [1.64, 3.13, 42.07], [1.83, 5.44, 41.83], [-4.87, 9.75, 41.68], [3.97, 5.99, 41.39], [-6.71, 7.02, 41.2], [0.54, 3.53, 40.13], [0.73, 6.01, 39.94], [2.89, 6.98, 39.64], [-3.78, 11.27, 39.5], [-5.96, 6.09, 39.26], [-5.58, 8.38, 38.69], [1.48, 3.2, 38.55], [1.65, 4.98, 37.97], [3.72, 5.98, 37.82], [0.08, 2.61, 37.45], [-6.96, 6.4, 36.98], [-4.63, 7.95, 36.61], [-4.36, 10.24, 36.47], [-2.74, 10.98, 35.91], [2.97, 6.75, 35.77], [0.71, 1.78, 35.15], [0.84, 4.08, 34.92], [-5.82, 8.44, 34.85], [2.99, 4.62, 34.52], [-7.76, 5.65, 34.38], [-0.43, 2.13, 33.22], [-0.29, 4.64, 32.99], [1.91, 5.68, 32.81], [-4.76, 9.92, 32.54], [-6.94, 5.01, 32.46], [-6.4, 7.18, 32.21], [0.68, 1.81, 31.71], [0.76, 3.59, 31.25], [2.66, 4.67, 31.08], [0.04, 0.13, 31.0]], "relaxed_positions_A": [[-4.32, 6.59, 7.95], [-2.15, 7.8, 7.22], [-2.16, 9.18, 9.44], [-4.32, 10.71, 9.61], [-4.32, 6.15, 11.77], [-2.16, 7.68, 11.68], [-2.16, 9.17, 13.87], [-4.32, 10.69, 13.87], [-4.32, 6.11, 16.03], [-2.16, 7.64, 16.03], [-2.16, 9.17, 18.19], [-4.32, 10.69, 18.19], [-4.32, 6.11, 20.35], [-2.16, 7.64, 20.35], [-2.16, 9.17, 22.51], [-4.32, 10.69, 22.51], [-4.26, 6.02, 24.74], [-2.19, 7.65, 24.62], [-2.21, 9.31, 26.7], [-4.29, 10.95, 26.94], [-4.6, 6.03, 29.32], [-2.31, 7.34, 28.39], [0.0, 0.48, 7.95], [-6.48, 7.8, 7.22], [2.17, 3.07, 9.44], [0.0, 4.6, 9.61], [0.01, 0.04, 11.77], [-6.48, 7.68, 11.68], [2.16, 3.06, 13.87], [0.0, 4.58, 13.87], [0.0, 0.0, 16.03], [-6.48, 7.64, 16.03], [2.16, 3.06, 18.19], [0.0, 4.58, 18.19], [0.0, 0.0, 20.35], [-6.48, 7.64, 20.35], [2.16, 3.06, 22.51], [0.0, 4.58, 22.51], [-0.03, 0.07, 24.64], [-6.41, 7.58, 24.6], [-6.25, 9.16, 26.68], [-0.01, 4.25, 26.58], [0.15, 0.63, 28.82], [-6.23, 8.06, 29.01], [0.0, 6.59, 7.95], [-2.15, 1.69, 7.22], [-2.16, 3.07, 9.44], [-4.32, 4.6, 9.61], [0.01, 6.15, 11.77], [-2.16, 1.57, 11.68], [-2.16, 3.06, 13.87], [-4.32, 4.58, 13.87], [0.0, 6.11, 16.03], [2.16, 7.64, 16.03], [-2.16, 3.06, 18.19], [-4.32, 4.58, 18.19], [0.0, 6.11, 20.35], [-2.16, 1.53, 20.35], [-2.16, 3.06, 22.51], [-4.32, 4.58, 22.51], [-0.06, 6.1, 24.64], [2.09, 7.65, 24.74], [-2.33, 2.97, 27.01], [-4.37, 4.62, 26.98], [-0.02, 6.22, 28.18], [1.89, 7.56, 29.28], [-0.39, 6.24, 50.48], [1.32, 7.64, 50.25], [-2.39, 3.62, 50.24], [-0.85, 4.55, 49.81], [-3.77, 6.49, 49.47], [-1.79, 7.36, 48.9], [-1.61, 9.78, 49.0], [0.34, 8.11, 48.46], [-3.7, 4.36, 48.4], [-1.54, 5.26, 48.14], [-2.84, 7.99, 47.07], [-2.6, 10.43, 46.89], [-4.8, 5.26, 46.65], [-2.8, 3.46, 46.44], [-0.71, 4.38, 46.25], [-0.31, 6.69, 45.66], [-1.87, 7.62, 45.55], [-1.7, 9.4, 44.96], [-3.96, 4.29, 44.82], [-3.28, 7.03, 44.45], [-1.67, 4.71, 43.97], [0.66, 6.26, 43.6], [-3.39, 2.44, 43.46], [-1.77, 3.18, 42.87], [-4.71, 5.03, 42.74], [-2.67, 6.19, 42.17], [-2.48, 8.5, 41.93], [-0.54, 6.7, 41.78], [-0.34, 9.06, 41.49], [-2.37, 3.96, 41.3], [-3.77, 6.59, 40.23], [-3.58, 9.07, 40.04], [-1.42, 10.04, 39.74], [0.55, 8.22, 39.6], [-1.63, 3.04, 39.35], [-1.25, 5.33, 38.79], [-2.83, 6.26, 38.65], [-2.66, 8.04, 38.06], [-0.6, 9.04, 37.92], [-4.24, 5.67, 37.55], [-2.63, 3.35, 37.08], [-0.3, 4.9, 36.71], [-0.03, 7.19, 36.57], [1.59, 7.93, 36.03], [-1.35, 9.81, 35.86], [-3.61, 4.87, 35.3], [-3.4, 7.16, 35.08], [-1.48, 5.39, 34.85], [-1.29, 7.73, 34.58], [-3.36, 2.58, 34.46], [-4.76, 5.29, 33.42], [-4.49, 7.72, 33.15], [-2.38, 8.85, 32.94], [-0.39, 6.98, 32.5], [1.8, 7.89, 32.61], [-2.3, 3.95, 32.06], [-3.8, 4.91, 31.87], [-3.43, 6.65, 31.28], [-1.61, 8.06, 31.11], [-5.24, 4.24, 30.83], [-4.71, 9.3, 50.48], [-3.0, 10.7, 50.25], [-6.72, 6.68, 50.24], [-5.17, 7.61, 49.81], [0.55, 3.43, 49.47], [2.53, 4.3, 48.9], [2.71, 6.73, 49.0], [-3.98, 11.17, 48.46], [0.62, 1.3, 48.4], [-5.86, 8.32, 48.14], [1.48, 4.94, 47.07], [1.72, 7.38, 46.89], [-0.47, 2.2, 46.65], [-7.12, 6.51, 46.44], [-5.03, 7.44, 46.25], [-4.63, 9.75, 45.66], [2.45, 4.56, 45.55], [2.62, 6.34, 44.96], [0.36, 1.23, 44.82], [1.04, 3.97, 44.45], [-5.99, 7.76, 43.97], [-3.67, 9.32, 43.6], [-7.71, 5.49, 43.46], [-6.09, 6.24, 42.87], [-0.39, 1.98, 42.74], [1.65, 3.13, 42.17], [1.84, 5.45, 41.93], [-4.86, 9.75, 41.78], [3.98, 6.0, 41.49], [-6.7, 7.02, 41.3], [0.55, 3.53, 40.23], [0.74, 6.02, 40.04], [2.9, 6.99, 39.74], [-3.77, 11.27, 39.6], [-5.95, 6.09, 39.35], [-5.57, 8.39, 38.79], [1.49, 3.21, 38.65], [1.66, 4.98, 38.06], [3.72, 5.98, 37.92], [0.08, 2.62, 37.55], [-6.95, 6.41, 37.08], [-4.62, 7.96, 36.71], [-4.35, 10.25, 36.57], [-2.73, 10.98, 35.99], [2.96, 6.75, 35.82], [0.72, 1.79, 35.23], [0.84, 4.08, 34.98], [-5.79, 8.45, 34.9], [3.0, 4.63, 34.56], [-7.72, 5.65, 34.45], [-0.4, 2.13, 33.27], [-0.28, 4.65, 33.03], [1.9, 5.63, 32.8], [-4.73, 9.93, 32.54], [-6.95, 5.02, 32.47], [-6.4, 7.2, 32.22], [0.67, 1.82, 31.73], [0.72, 3.58, 31.22], [2.66, 4.63, 31.04], [-0.0, 0.17, 31.01]], "largest_force_eV_per_A": 0.063}, "notes_on_the_results": {"warnings": ["The joined cell has rearranged, moving an atom of O in Gd₃GaO₆ by 1.4 Å, and another search could end elsewhere."]}, "run_times": ["structure search with the learned potential PET-MAD and D3 (186 atoms): 407 s on 16 vCPUs (AMD EPYC).", "r²SCAN+rVV10 potentials and edges of a bulk crystal in our DFT code (2 atoms): 6 s on 16 vCPUs (Intel Xeon).", "HSE06 band edges of a bulk crystal in our DFT code (2 atoms): 11 s on 16 vCPUs (Intel Xeon).", "r²SCAN+rVV10 potentials and edges of a bulk crystal in our DFT code (20 atoms): 8 s on 16 vCPUs (AMD EPYC).", "HSE06 band edges of a bulk crystal in our DFT code (20 atoms): 67 s on 60 vCPUs (AMD EPYC).", "r²SCAN+rVV10 relaxation of a slab in our DFT code, 2 runs (120 to 186 atoms): 552 to 11,340 s each on 16 vCPUs (Intel Xeon).", "r²SCAN+rVV10 single point of a slab in our DFT code, 2 runs (120 to 186 atoms): 331 to 7,226 s each on 16 vCPUs (Intel Xeon).", "r²SCAN+rVV10 relaxation of a slab in our DFT code (66 atoms): 23 s on 16 vCPUs (AMD EPYC).", "r²SCAN+rVV10 single point of a slab in our DFT code (66 atoms): 42 s on 16 vCPUs (AMD EPYC)."]}